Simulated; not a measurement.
{"material": "amorphous Si₅₈Sr₂₈Al₈Ti₆ oxide", "family": "silicate, aluminate and oxynitride glasses", "design": {"Al": 8, "Mg": 0, "Sr": 28, "La": 0, "Y": 0, "Sc": 0, "Ta": 0, "Ti": 6, "nitrogen": 0}, "nominal_atomic_percent": {"Si": 21.64, "Sr": 10.45, "Al": 2.98, "Ti": 2.24, "O": 62.69}, "method": "One small cell of this glass, which a learned potential quenched from the melt. r²SCAN in the DFT code relaxed the atoms without spin, in a cell whose volume the potential had set, and HSE06 was run on the result. A gap lies between a cell's highest filled and lowest empty levels at Γ, so tail and defect states count. The formation energy is from the elements' crystals and O₂ and N₂ molecules, with no correction. The quench is many orders of magnitude faster than any real melt's, and the glass has no hydrogen or pores, so a deposited film may be denser or lighter. This composition may crystallise or unmix when it is really melted.", "check_against_measurements": "None of these values has been checked against measurements.", "atoms_in_the_cell": {"Al": 2, "O": 49, "Si": 17, "Sr": 8, "Ti": 2}, "shows_crystalline_order": false, "formation_energy_ev_per_atom": -3.063, "r2scan_gap_ev": 3.262, "hse06_gap_ev": 4.549, "relaxation": {"converged": true, "steps": 8, "energy_change_ev": -0.135, "largest_force_left_ev_per_angstrom": 0.053}, "structure_from_the_learned_potential": {"cubic_cell_side_angstrom": 10.504, "positions_angstrom": {"Al": [[8.873, 2.799, 3.421], [4.507, 6.017, 1.467]], "O": [[1.982, 4.529, 4.247], [7.57, 3.481, 8.011], [0.781, 0.227, 4.271], [5.958, 0.7, 8.887], [6.366, 8.348, 2.987], [0.744, 9.307, 0.638], [9.035, 9.472, 5.244], [9.132, 0.051, 10.172], [4.564, 3.727, 8.471], [1.828, 3.879, 7.931], [2.849, 5.9, 1.898], [9.627, 1.242, 6.258], [3.353, 1.662, 7.67], [0.996, 0.12, 8.878], [6.987, 9.268, 0.492], [4.679, 9.926, 1.633], [1.179, 3.993, 1.008], [2.842, 1.094, 2.562], [9.873, 2.836, 9.7], [1.029, 8.077, 8.932], [3.312, 10.076, 4.523], [2.509, 2.084, 4.903], [9.311, 3.119, 1.747], [9.189, 7.914, 10.434], [2.366, 8.811, 6.945], [9.841, 3.872, 4.443], [9.019, 5.653, 7.999], [6.323, 5.714, 8.465], [0.78, 6.502, 0.426], [4.956, 4.905, 0.22], [0.251, 5.722, 2.794], [5.627, 5.914, 2.813], [7.216, 3.491, 3.363], [6.044, 2.068, 5.178], [3.71, 3.985, 6.154], [3.865, 6.312, 8.632], [7.804, 8.949, 8.421], [5.55, 1.68, 2.406], [0.678, 1.407, 0.811], [4.477, 7.405, 4.739], [7.003, 6.516, 4.952], [5.269, 9.355, 6.604], [4.02, 1.583, 0.275], [8.908, 1.134, 3.731], [5.071, 7.557, 0.767], [7.846, 4.749, 10.359], [3.389, 9.675, 9.167], [0.263, 6.111, 5.512], [4.477, 3.586, 3.748]], "Si": [[0.433, 5.077, 4.314], [5.788, 8.78, 1.521], [1.356, 5.505, 1.565], [4.867, 5.186, 9.158], [9.75, 0.358, 4.906], [0.014, 2.913, 0.646], [8.247, 9.172, 9.934], [0.311, 7.921, 10.41], [2.284, 0.718, 4.049], [7.825, 4.927, 8.777], [0.276, 0.189, 10.368], [4.228, 0.964, 1.751], [1.967, 9.372, 8.428], [5.852, 2.63, 3.696], [3.154, 3.532, 4.677], [5.873, 7.06, 3.946], [3.249, 3.27, 7.593]], "Sr": [[8.793, 7.451, 6.343], [1.749, 6.218, 7.456], [6.246, 4.385, 6.142], [10.054, 3.249, 7.348], [7.5, 2.259, 10.262], [5.437, 8.237, 8.791], [8.079, 5.519, 1.998], [7.216, 0.429, 6.624]], "Ti": [[4.24, 0.889, 9.103], [3.871, 8.866, 5.713]]}}, "structure_relaxed_by_dft": {"cubic_cell_side_angstrom": 10.504, "positions_angstrom": {"Al": [[8.883, 2.781, 3.371], [4.517, 5.978, 1.461]], "O": [[1.967, 4.498, 4.245], [7.608, 3.508, 8.065], [0.793, 0.143, 4.281], [5.934, 0.711, 8.924], [6.312, 8.342, 3.021], [0.746, 9.34, 0.669], [8.976, 9.488, 5.221], [9.133, 0.066, 10.178], [4.596, 3.748, 8.428], [1.864, 3.878, 7.885], [2.859, 5.902, 1.912], [9.568, 1.304, 6.138], [3.396, 1.663, 7.676], [1.002, 0.14, 8.905], [7.005, 9.221, 0.518], [4.661, 9.892, 1.572], [1.191, 4.026, 0.965], [2.828, 1.038, 2.568], [9.873, 2.88, 9.684], [1.059, 8.096, 8.974], [3.398, 10.138, 4.579], [2.442, 2.069, 4.894], [9.321, 3.176, 1.712], [9.214, 7.933, 10.426], [2.327, 8.849, 6.956], [9.791, 3.903, 4.4], [9.044, 5.698, 8.009], [6.341, 5.74, 8.479], [0.796, 6.535, 0.454], [4.946, 4.887, 0.191], [0.273, 5.736, 2.805], [5.603, 5.891, 2.837], [7.198, 3.448, 3.29], [6.081, 2.069, 5.168], [3.751, 3.929, 6.104], [3.856, 6.327, 8.609], [7.79, 8.971, 8.446], [5.547, 1.592, 2.432], [0.666, 1.44, 0.823], [4.448, 7.389, 4.777], [6.986, 6.512, 4.951], [5.22, 9.334, 6.641], [4.0, 1.601, 0.296], [8.963, 1.103, 3.603], [5.101, 7.514, 0.769], [7.864, 4.827, 10.391], [3.408, 9.674, 9.172], [0.267, 6.074, 5.531], [4.45, 3.516, 3.687]], "Si": [[0.428, 5.064, 4.316], [5.788, 8.752, 1.533], [1.368, 5.512, 1.579], [4.871, 5.204, 9.131], [9.725, 0.35, 4.839], [0.02, 2.946, 0.621], [8.254, 9.182, 9.952], [0.331, 7.949, 10.447], [2.283, 0.681, 4.067], [7.856, 4.97, 8.8], [0.272, 0.212, 10.394], [4.214, 0.928, 1.75], [1.975, 9.392, 8.451], [5.847, 2.594, 3.682], [3.148, 3.493, 4.648], [5.83, 7.04, 3.968], [3.282, 3.271, 7.56]], "Sr": [[8.804, 7.452, 6.311], [1.689, 6.208, 7.516], [6.273, 4.356, 6.169], [10.077, 3.224, 7.33], [7.485, 2.347, 10.308], [5.444, 8.229, 8.825], [8.078, 5.539, 2.053], [7.212, 0.41, 6.619]], "Ti": [[4.23, 0.892, 9.128], [3.842, 8.864, 5.741]]}}, "run_times": ["a learned potential's quench at 7 K/ps in LAMMPS, 4 melts to a run, 4 runs (402 atoms): 3,498 to 4,213 s each on 4 vCPUs (AMD EPYC).", "a learned potential's quench of 6 small cells in LAMMPS (78 atoms): 209 s on 4 vCPUs (AMD EPYC).", "r²SCAN relaxation, 6 runs (78 to 80 atoms): 22 to 138 s each on 16 vCPUs (AMD EPYC, Intel Xeon).", "r²SCAN single point, 6 runs (78 to 80 atoms): 6 to 13 s each on 16 vCPUs (AMD EPYC, Intel Xeon).", "HSE06 single point, 6 runs (78 to 80 atoms): 14 to 44 s each on 16 vCPUs (AMD EPYC, Intel Xeon)."]}